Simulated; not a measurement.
{"series": "The (010) films of TiSi2 (C54) with both faces ending in Si that, as cut, lies 0.72 Å above the next layer, of Ti", "what_changes": "the thickness", "about": "These values are gathered from the members' own records, and the series may have further members that aren't given here. A pair of members is compared in the methods that have both. The methods disagree on it if two put it in opposite orders, each by more than any stated margin, and it's otherwise too close to tell if one is within that margin. Signs are counted likewise. A percentage is null where the mean size is within the margin. Agreement between methods doesn't show that they're right.", "quantities": [{"quantity": "the ballistic conductance per area along [100], in 1/(fΩ m²)", "methods_and_checks": ["Plane-wave DFT in VASP, for perfect, free-standing cuts through the crystal, relaxed in r²SCAN in their shortest repeat, and scaled to each other method's lattice. Sizes are nominal. The ballistic conductance counts the open channels at 300 K, and isn't a resistivity. It hasn't been checked against measurements."], "members": [{"member": "0.41 nm, of Ti2Si4", "note": "An atom moved by 1.1 Å from the ideal cut, so this has partly rebuilt itself, and may no longer have the named faces or the crystal's packing. In r²SCAN, PBEsol and RPBE the conductance changes by over half within 0.1 eV of the chemical potential, so a small error in the levels would move it much.", "r²SCAN": 0.213, "PBEsol": 0.231, "RPBE": 0.229}, {"member": "0.62 nm, of Ti3Si6", "r²SCAN": 0.514, "PBEsol": 0.51, "RPBE": 0.501}, {"member": "1.24 nm, of Ti6Si12", "r²SCAN": 0.579, "PBEsol": 0.59, "RPBE": 0.573}, {"member": "1.85 nm, of Ti9Si18", "r²SCAN": 0.559, "PBEsol": 0.558, "RPBE": 0.548}, {"member": "3.09 nm, of Ti15Si30", "r²SCAN": 0.589, "PBEsol": 0.591, "RPBE": 0.583}], "agreement": {"margin": 0.02, "all methods": {"on_each_member's_sign": {"agree": 5, "disagree": 0}, "on_each_pair's_order": {"agree": 8, "disagree": 0, "too_close_to_tell": 2}}, "PBEsol against r²SCAN": {"on_each_member's_sign": {"agree": 5, "disagree": 0}, "on_each_pair's_order": {"agree": 8, "disagree": 0, "too_close_to_tell": 2}, "mean_difference": 0.0052, "mean_absolute_difference_as_percent_of_the_mean_size": 1.5, "mean_absolute_difference_in_changes_between_members_as_percent_of_their_mean_size": 6.9}, "RPBE against r²SCAN": {"on_each_member's_sign": {"agree": 5, "disagree": 0}, "on_each_pair's_order": {"agree": 8, "disagree": 0, "too_close_to_tell": 2}, "mean_difference": -0.004, "mean_absolute_difference_as_percent_of_the_mean_size": 2.1, "mean_absolute_difference_in_changes_between_members_as_percent_of_their_mean_size": 7.7}}}, {"quantity": "the ballistic conductance per area along [10-1], in 1/(fΩ m²)", "methods_and_checks": ["Plane-wave DFT in VASP, for perfect, free-standing cuts through the crystal, relaxed in r²SCAN in their shortest repeat, and scaled to each other method's lattice. Sizes are nominal. The ballistic conductance counts the open channels at 300 K, and isn't a resistivity. It hasn't been checked against measurements."], "members": [{"member": "0.41 nm, of Ti2Si4", "note": "An atom moved by 1.1 Å from the ideal cut, so this has partly rebuilt itself, and may no longer have the named faces or the crystal's packing. In r²SCAN, PBEsol and RPBE the conductance changes by over half within 0.1 eV of the chemical potential, so a small error in the levels would move it much.", "r²SCAN": 0.239, "PBEsol": 0.246, "RPBE": 0.255}, {"member": "0.62 nm, of Ti3Si6", "r²SCAN": 0.478, "PBEsol": 0.467, "RPBE": 0.462}, {"member": "1.24 nm, of Ti6Si12", "r²SCAN": 0.461, "PBEsol": 0.461, "RPBE": 0.456}, {"member": "1.85 nm, of Ti9Si18", "r²SCAN": 0.439, "PBEsol": 0.441, "RPBE": 0.432}, {"member": "3.09 nm, of Ti15Si30", "r²SCAN": 0.47, "PBEsol": 0.471, "RPBE": 0.465}], "agreement": {"margin": 0.02, "all methods": {"on_each_member's_sign": {"agree": 5, "disagree": 0}, "on_each_pair's_order": {"agree": 6, "disagree": 0, "too_close_to_tell": 4}}, "PBEsol against r²SCAN": {"on_each_member's_sign": {"agree": 5, "disagree": 0}, "on_each_pair's_order": {"agree": 6, "disagree": 0, "too_close_to_tell": 4}, "mean_difference": -0.0002, "mean_absolute_difference_as_percent_of_the_mean_size": 1.0, "mean_absolute_difference_in_changes_between_members_as_percent_of_their_mean_size": 7.5}, "RPBE against r²SCAN": {"on_each_member's_sign": {"agree": 5, "disagree": 0}, "on_each_pair's_order": {"agree": 7, "disagree": 0, "too_close_to_tell": 3}, "mean_difference": -0.0034, "mean_absolute_difference_as_percent_of_the_mean_size": 2.3, "mean_absolute_difference_in_changes_between_members_as_percent_of_their_mean_size": 13.0}}}, {"quantity": "the excess energy over the bulk and any surplus element, for the nominal surface, as a mean of both faces, in J/m²", "methods_and_checks": ["Plane-wave DFT in VASP, for perfect, free-standing cuts through the crystal, relaxed in r²SCAN in their shortest repeat, and scaled to each other method's lattice. Sizes are nominal. The ballistic conductance counts the open channels at 300 K, and isn't a resistivity. It hasn't been checked against measurements."], "members": [{"member": "0.41 nm, of Ti2Si4", "note": "An atom moved by 1.1 Å from the ideal cut, so this has partly rebuilt itself, and may no longer have the named faces or the crystal's packing. In r²SCAN, PBEsol and RPBE the conductance changes by over half within 0.1 eV of the chemical potential, so a small error in the levels would move it much.", "r²SCAN": 1.71, "PBEsol": 2.01, "RPBE": 1.53}, {"member": "0.62 nm, of Ti3Si6", "r²SCAN": 1.86, "PBEsol": 2.13, "RPBE": 1.64}, {"member": "1.24 nm, of Ti6Si12", "r²SCAN": 1.9, "PBEsol": 2.17, "RPBE": 1.68}, {"member": "1.85 nm, of Ti9Si18", "r²SCAN": 1.91, "PBEsol": 2.18, "RPBE": 1.69}, {"member": "3.09 nm, of Ti15Si30", "r²SCAN": 1.92, "PBEsol": 2.18, "RPBE": 1.7}], "agreement": {"margin": 0.03, "all methods": {"on_each_member's_sign": {"agree": 5, "disagree": 0}, "on_each_pair's_order": {"agree": 7, "disagree": 0, "too_close_to_tell": 3}}, "PBEsol against r²SCAN": {"on_each_member's_sign": {"agree": 5, "disagree": 0}, "on_each_pair's_order": {"agree": 7, "disagree": 0, "too_close_to_tell": 3}, "mean_difference": 0.274, "mean_absolute_difference_as_percent_of_the_mean_size": 14.7, "mean_absolute_difference_in_changes_between_members_as_percent_of_their_mean_size": 17.0}, "RPBE against r²SCAN": {"on_each_member's_sign": {"agree": 5, "disagree": 0}, "on_each_pair's_order": {"agree": 7, "disagree": 0, "too_close_to_tell": 3}, "mean_difference": -0.212, "mean_absolute_difference_as_percent_of_the_mean_size": 11.4, "mean_absolute_difference_in_changes_between_members_as_percent_of_their_mean_size": 17.0}}}]}